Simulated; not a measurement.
{"film": "amorphous In–Ga–Sn–Zn oxide (In:Ga:Sn:Zn = 2:1:1:2)", "defect": "an oxygen vacancy", "series": "Oxygen vacancies in amorphous In–Ga–Sn–Zn oxide (In:Ga:Sn:Zn = 2:1:1:2), from site to site", "method": "Plane-wave PAW DFT in our DFT code, at the one k-point (¼, ¼, ¼) and at the film's own fixed lattice. r²SCAN found the structures, with the middle of a smooth cutoff at 330 eV in the searches and then at 540 eV. HSE06, DD-PBE0 and HISS are single points at those structures, at 510 eV. DD-PBE0 has 1/ε∞ = 0.259 of exact exchange, by the film's calculated ε∞, and HISS is a double range-separated hybrid. An even number of electrons was relaxed without spin, and then tested for a lower magnetic state in r²SCAN, but in the hybrids only at saddles with a narrow gap. \"HSE06, relaxed\" is no single point, but has each structure converged again in HSE06. At each charge DFT relaxed starting structures about the site, and for a full shell that stayed there a learned potential proposed more. The lowest form at the site was taken, which needn't be the lowest in the cell. Where hops were searched, it then settled, step by step, into any lower minimum that it reaches with its electrons kept, either over less than 0.2 eV or, if that minimum is no hop away, by a way no higher than its lowest hop. Values are for the settled form unless they say otherwise. A vacancy lies at that O site of the perfect film which is left over when all O are matched to those by the least movement, so it can move while trapped electrons stay on some of the same metals. An ionised one often settles at another site, and its main level then includes that move. Annealing, which wasn't done, would let an ionised one find lower sites and the glass close up further about it, and so raise its levels. Where no other start held two electrons, some moved metals or an O by 1 to 3 Å to make room for them, and how fast such a form arises is unknown. A hop moves an O or H by over 1.5 Å to another site, or changes what an H is bonded to. It keeps any trapped electrons at every minimum and saddle on its way, and in r²SCAN has a barrier back of at least 0.15 eV. Its barrier is r²SCAN's highest saddle over the start, with no zero-point energy or correction for images. Where it has several, those within 0.1 eV of that one were tested too, and some lower ones, as where its prefactor is large. Its rate adds the waiting time over any of them that lengthens the wait by a quarter or more in some method. An untested one may still be the slowest. A rate is along that one way, and counts no time in any minimum but the start. A hop's end may fall further. A single hop may be undone, so these aren't the activation energies of diffusion. Climbing-image nudged elastic bands (NEBs) ran towards the likeliest neighbouring minima. A saddle was sought at each hump, and any that converged was relaxed down both sides, until saddles, or NEBs with no hump, joined the two ends, or a few rounds had run. The lowest hops found are given, with each sort of end in turn. Rates are from harmonic transition-state theory with quantum modes and no thermal expansion, times Skodje and Truhlar's tunnelling factor for a parabolic barrier. A prefactor is one saddle's rate divided by exp(−barrier/kT), so it includes the zero-point energy, which the barrier leaves out. Every method's rate has r²SCAN's prefactor, in which any other mode within 15 cm⁻¹ of zero counts as 15. The modes are the whole cell's, at the lower cutoff. Structures and charges are r²SCAN's. A metal counts as bonded to O and to H within 2.65 and 2.45 Å for In, 2.35 and 2.2 Å for Ga, 2.6 and 2.35 Å for Sn and 2.5 and 2.25 Å for Zn. A bond to O is broken or made if it passes that by 0.15 Å on both sides. Coordinates are in Å from the O, the vacant site, the H or the middle of two H.", "film's_making": "The film is modelled by 6 cubic and periodic cells of 145 atoms, with no surface and no hydrogen of their own. They're fully oxidised (In at +3, Ga at +3, Sn at +4, Zn at +2), so no cation dopes them, and they have no carriers. A learned potential cooled each from a melt, at 30 K/ps from 1,900 to 700 K, at no pressure. Its cations began mixed at random, and cells so small can't show whether they would separate. 1 more of this film's cells was dropped for beginning to crystallise. r²SCAN relaxed the cells to zero pressure, though a cube keeps a shear stress, mostly of 1 to 2 GPa, and aged them: it put a vacancy (neutral, and +2) or a proton at each O, or a hydride beside each metal atom, relaxed, undid that and relaxed again, and kept forms that were over 0.04 eV lower with no O–O or metal–metal bond. A wider search can still find lower ones. A sputtered or ALD film isn't made so, and its structure may differ.", "known_errors": "A random sample of defects was repeated, across some tens of amorphous oxides of In or Sn with various other cations. At the same structures, 55 r²SCAN barriers differed in VASP by 0.04 eV (root mean square; 5% of their mean). Against the RPA at the same structures, 227 barriers differed by 14% of their mean in r²SCAN, 8% in HSE06, 7% in DD-PBE0 and 18% in HISS (root mean squares). On average r²SCAN's were 7% lower, and HISS's 7% higher. The following tests are of the same methods in amorphous In–Ga–Zn oxides, and not in this film. At 34 sites r²SCAN's search was repeated with twice the effort and another seed. Of their 50 lowest barriers, 37 stayed within 0.05 eV. The rest moved by a median of 24%, and three several-fold, mostly as the defect began in another form. At the full cutoff and with opposite finite differences, 12 hops' r²SCAN prefactors moved by 0.08 of a decade (root mean square; 20%), but the harmonic approximation itself wasn't tested. Converged again in cells eight times as large, in r²SCAN at the lower cutoff, 61 barriers moved by 0.10 eV (root mean square; 12% of their mean), and most where the defect rearranges the film widely. Nine more had saddles whose filled level lay over r²SCAN's conduction edge or within 0.3 eV of it, and at least four of those ionised. Even with their electrons kept at the defect, the nine fell by 25% on average (17% in HSE06 at those structures), and two by over 75%. ", "lab_check": "Nothing that this method gives for defects in this film has been checked against measurements. Against six measured amorphous oxides with Sn or Mg, HSE06's gaps were on average 31% too narrow, and HISS's and DD-PBE0's 12 and 15% off (root mean squares). What follows is of the same method in oxides of In, Ga and Zn alone. We found no measured barrier or rate that is known to be this defect's, so these values are unchecked. Models of films' anneals and transistors' drift that were built on like calculations have missed their tests against measurements.", "cell": {"atoms": "In20 Ga10 Sn10 Zn20 O85", "side_Å": 12.21, "film's_density_g/cm³": 6.36}, "site": "cell 6, site 137 (In2Sn), an O that was chosen at random, apart from its cell's others", "charges": [{"charge": "+2", "start": {"vacant_O_site_in_the_perfect_film": {"its_metals_(and_how_many_O_each_has)": "Sn at 2.03 Å (6 O), In at 2.16 Å (6 O), In at 2.19 Å (6 O)", "Bader_charge_e": -1.26, "electron's_potential_energy_over_the_mean_at_O_eV": 0.73}}, "search": "15 relaxations at neighbouring places, 24 NEBs and 27 saddles", "hops": [{"hop": "the vacancy moves", "saddles_on_the_way": 2, "at_the_highest": "a rearrangement on the way", "film's_change": {"furthest_move": "O by 2.10 Å", "move_over_0.5_Å": "2 O and 1 In", "bonds_broken": "3 In–O, 1 Sn–O and 2 Zn–O", "bonds_made": "3 In–O and 1 Sn–O"}, "saddle": {"its_unstable_mode_moves_most": "O", "moving_O's_metals": "Sn at 2.07 Å (6 O), In at 2.39 Å (6 O)", "atoms_within_3.5_Å_of_the_moving_O_xyz": "O 0.00 0.00 0.00; Sn 0.88 -0.29 -1.85; In -0.35 1.84 1.48; O -0.18 2.64 -0.39; Sn -1.67 1.64 -1.31; O -0.27 -2.00 -2.00; O -2.82 0.08 -0.81; O -0.48 1.04 -2.77; In -2.05 -2.01 -0.92; O 1.91 1.92 1.57; In 2.68 -0.19 1.63; O 2.30 1.18 -1.96; O -1.73 -1.52 2.55; In -3.14 -0.33 1.45; O 2.61 -1.54 -1.75; O -0.35 0.99 3.34", "imaginary_wavenumber_cm⁻¹": 116}, "end": {"metals_about_the_emptied_site": "In3Sn"}, "end_over_the_start_eV": {"r²SCAN": -0.57, "HSE06": -0.7, "DD-PBE0": -0.71, "HISS": -0.88, "HSE06, relaxed": -0.72}, "barrier_eV": {"r²SCAN": 0.22, "HSE06": 0.22, "DD-PBE0": 0.23, "HISS": 0.28, "HSE06, relaxed": 0.21}, "barrier's_range_across_methods": {"eV": 0.06, "percent_of_their_mean": 27}, "zero-point_change_eV": -0.03, "other_saddles_that_slow_it": [{"over_r²SCAN's_highest_eV": {"r²SCAN": -0.01, "HSE06": 0.03, "DD-PBE0": 0.03, "HISS": 0.05}, "imaginary_wavenumber_cm⁻¹": 144, "zero-point_change_eV": -0.03, "prefactor_THz": {"100 °C": 7.7, "250 °C": 7.1, "400 °C": 6.9}}], "rates": {"100 °C": {"prefactor_THz": 29.0, "log10_of_the_rate_per_second": {"r²SCAN": 9.9, "HSE06": 9.5, "DD-PBE0": 9.4, "HISS": 8.5, "HSE06, relaxed": 9.6}, "range_in_decades": 1.4}, "250 °C": {"prefactor_THz": 26.0, "log10_of_the_rate_per_second": {"r²SCAN": 10.7, "HSE06": 10.4, "DD-PBE0": 10.3, "HISS": 9.7, "HSE06, relaxed": 10.5}, "range_in_decades": 1.0}, "400 °C": {"prefactor_THz": 25.0, "log10_of_the_rate_per_second": {"r²SCAN": 11.1, "HSE06": 10.9, "DD-PBE0": 10.9, "HISS": 10.4, "HSE06, relaxed": 11.0}, "range_in_decades": 0.8}}, "notes": ["Its rates count the other saddle given too, while the barrier and the prefactor beside them are those of r²SCAN's highest alone. A height over it is from single points at both saddles, as the search left them, with spin tested only at a narrow gap. Relaxed HSE06 takes HSE06's."]}, {"hop": "the vacancy moves", "saddles_on_the_way": 2, "film's_change": {"furthest_move": "O by 2.90 Å", "move_over_0.5_Å": "1 O and 1 In", "bonds_broken": "3 In–O and 2 Zn–O", "bonds_made": "2 In–O"}, "saddle": {"its_unstable_mode_moves_most": "O", "moving_O's_metals": "Sn at 1.93 Å (5 O), In at 2.09 Å (6 O)", "atoms_within_3.5_Å_of_the_moving_O_xyz": "O 0.00 0.00 0.00; Sn -0.22 -0.20 -1.91; In 1.46 0.02 1.50; O -2.59 0.30 0.43; O 1.61 -1.25 -1.91; O 1.67 -2.10 0.92; O 0.70 2.23 1.64; In -0.10 -2.92 0.02; O -1.34 -1.88 -1.79; O 2.80 0.91 0.09; In -1.69 2.04 1.57; O -1.52 2.69 -0.34; O 0.37 -1.08 2.97; O -1.70 1.05 -2.56; In 1.86 2.80 -0.10", "imaginary_wavenumber_cm⁻¹": 112}, "end": {"metals_about_the_emptied_site": "InGaSnZn"}, "end_over_the_start_eV": {"r²SCAN": 0.69, "HSE06": 0.57, "DD-PBE0": 0.56, "HISS": 0.4, "HSE06, relaxed": 0.55}, "barrier_eV": {"r²SCAN": 0.87, "HSE06": 0.79, "DD-PBE0": 0.79, "HISS": 0.65, "HSE06, relaxed": 0.78}, "barrier's_range_across_methods": {"eV": 0.22, "percent_of_their_mean": 29}, "zero-point_change_eV": 0.05, "rates": {"100 °C": {"prefactor_THz": 2.0, "log10_of_the_rate_per_second": {"r²SCAN": 0.5, "HSE06": 1.6, "DD-PBE0": 1.7, "HISS": 3.5, "HSE06, relaxed": 1.7}, "range_in_decades": 3.0}, "250 °C": {"prefactor_THz": 2.7, "log10_of_the_rate_per_second": {"r²SCAN": 4.0, "HSE06": 4.8, "DD-PBE0": 4.8, "HISS": 6.2, "HSE06, relaxed": 4.9}, "range_in_decades": 2.1}, "400 °C": {"prefactor_THz": 3.0, "log10_of_the_rate_per_second": {"r²SCAN": 5.9, "HSE06": 6.5, "DD-PBE0": 6.6, "HISS": 7.6, "HSE06, relaxed": 6.6}, "range_in_decades": 1.7}}}, {"hop": "the vacancy moves", "saddles_on_the_way": 1, "film's_change": {"furthest_move": "O by 2.64 Å", "move_over_0.5_Å": "6 O, 1 Sn and 1 In", "bonds_broken": "4 In–O and 2 Zn–O", "bonds_made": "3 In–O and 1 Sn–O"}, "saddle": {"its_unstable_mode_moves_most": "O", "moving_O's_metals": "Sn at 1.96 Å (5 O), In at 2.07 Å (6 O)", "atoms_within_3.5_Å_of_the_moving_O_xyz": "O 0.00 0.00 0.00; Sn 0.49 0.98 -1.63; In 0.62 -1.96 0.27; O -2.08 1.50 0.71; In -2.63 -0.42 -0.62; O -1.53 1.09 -1.99; O 2.20 -0.24 -1.69; O 2.31 -0.97 1.25; O -1.77 -2.16 0.37; In 2.09 1.12 1.83; O 0.77 -2.61 -1.82; O 0.91 0.07 3.21", "imaginary_wavenumber_cm⁻¹": 124}, "end": {"metals_about_the_emptied_site": "In3Sn"}, "end_over_the_start_eV": {"r²SCAN": 0.49, "HSE06": 0.44, "DD-PBE0": 0.45, "HISS": 0.43}, "barrier_eV": {"r²SCAN": 0.92, "HSE06": 0.91, "DD-PBE0": 0.91, "HISS": 0.96, "HSE06, relaxed": 0.89}, "barrier's_range_across_methods": {"eV": 0.07, "percent_of_their_mean": 8}, "zero-point_change_eV": -0.01, "rates": {"100 °C": {"prefactor_THz": 12.0, "log10_of_the_rate_per_second": {"r²SCAN": 0.7, "HSE06": 0.8, "DD-PBE0": 0.7, "HISS": 0.1, "HSE06, relaxed": 1.1}, "range_in_decades": 1.0}, "250 °C": {"prefactor_THz": 12.0, "log10_of_the_rate_per_second": {"r²SCAN": 4.3, "HSE06": 4.3, "DD-PBE0": 4.3, "HISS": 3.8, "HSE06, relaxed": 4.5}, "range_in_decades": 0.7}, "400 °C": {"prefactor_THz": 12.0, "log10_of_the_rate_per_second": {"r²SCAN": 6.2, "HSE06": 6.3, "DD-PBE0": 6.2, "HISS": 5.9, "HSE06, relaxed": 6.4}, "range_in_decades": 0.5}}, "notes": ["At the end, relaxing in HSE06 led to another structure, with a move of 0.6 Å, so that has no value."]}]}, {"charge": "0", "start": {"vacant_O_site_in_the_perfect_film": {"its_metals_(and_how_many_O_each_has)": "Sn at 2.03 Å (6 O), In at 2.16 Å (6 O), In at 2.19 Å (6 O)", "Bader_charge_e": -1.26, "electron's_potential_energy_over_the_mean_at_O_eV": 0.73}, "trapped_electrons": {"of_the_highest_filled_level": "Sn with 4 O has 28% (and gains 0.96 e)"}}, "search": "16 relaxations at neighbouring places, 11 NEBs and 16 saddles", "ionising": "It can give electrons to the conduction band. In r²SCAN the lowest such way found has its top 0.19 eV over the start. That is only an upper bound, and has no rate, since the band lies well over its true edge at this k-point.", "hops": "None with a converged saddle and its electrons trapped all the way was found within about 3.5 eV, which doesn't show that there is none.", "notes": ["The search went on past any minimum in which its electrons stayed on the same two metals, or in the same lone pair of a Sn, Sb or Ge, and counted that as its own site."]}], "note_on_the_runs": "A run of rough relaxations has up to four, with the time of all and the steps of the longest.", "run_times": ["rough r²SCAN relaxations of a search, in our DFT code, 8 runs (144 atoms): 312 to 1,637 s each on 4 vCPUs (AMD EPYC, Intel Xeon).", "rough r²SCAN bands, with their saddles and descents, in our DFT code, 35 runs (144 atoms): 317 to 7,677 s each on 4 vCPUs (AMD EPYC, Intel Xeon).", "r²SCAN saddle search and single point, in our DFT code, 4 runs (144 atoms): 232 to 1,099 s each on 8 vCPUs (AMD EPYC, Intel Xeon).", "single points in HSE06, DD-PBE0, HISS, with the search for lower states, in our DFT code, 6 runs (144 atoms): 36 to 53 s each on one H100.", "HSE06 saddle search and single point, in our DFT code, 3 runs (144 atoms): 28 to 30 s each on one H100.", "r²SCAN relaxation and single point, in our DFT code, 3 runs (144 atoms): 165 to 334 s each on 8 vCPUs (AMD EPYC, Intel Xeon).", "HSE06 relaxation and single point, in our DFT code, 3 runs (144 atoms): 22 to 28 s each on one H100.", "the whole cell's rough r²SCAN force constants, by finite differences, in our DFT code, 5 runs (144 atoms): 130 to 218 s each on one H100.", "single points in r²SCAN, HSE06, DD-PBE0, HISS, with the search for lower states, in our DFT code, 2 runs (144 atoms): 39 to 43 s each on one H100."]}